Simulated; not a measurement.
{"subject": "Diffusion of Cl as an interstitial along the Σ7 (21-30) twin boundary of TaN (WC type)", "series": ["Interstitials diffusing along the Σ7 (21-30) twin boundary of TaN (WC type), in which the moving element changes", "Diffusion of Cl as an interstitial along grain boundaries of TaN (WC type), in which the boundary changes"], "method": "Plane-wave PAW r²SCAN, at a cutoff of 510 eV, with no spin–orbit coupling, zero-point energy, tunnelling or entropy. The periodic cell has 208 sites and one defect, 9.7 Å from its images. Its size is fixed, as are the atoms at its second boundary, 13.0 Å away. The perfect crystal's cell has 128 sites, and meshes that are about as dense. The perfect crystal's lowest form was also relaxed in r²SCAN in a cell of 432 sites. That changes its lowest energy by -0.23 eV in r²SCAN, and the segregation energies count from there. PBEsol and RPBE take r²SCAN's change. The perfect crystal's barriers are still the smaller cell's. A learned potential proposed the defect's forms and the hops between them, some of several atoms at once, within about 4.5 Å of the boundary. An optimiser of ours then relaxed on r²SCAN's forces the forms that might be lowest, and the forms and saddles of the lowest routes, aiming at 0.03 eV/Å, on 4 k-points and with a Gaussian smearing of 0.25 eV. Those runs had no spin. For some lesser hop it found only a path that stays under the route's top, and no saddle. Hops in which atoms pass from site to site in a ring round the cell were left out. Each relaxed hop was traced from end to end, in steps that move no atom by more than about 1 Å, so a short one may have no points but its ends and its top. No frequencies were calculated. Each energy is a single point on 23 k-points, with a search for lower electronic states, extrapolated from a smearing of 0.15 eV. There the program solves a few k-points and interpolates to the rest, and the search's trials take a coarser mesh. The other methods are such single points on r²SCAN's deciding structures, on 23 k-points, scaled to their own volume of TaN: PBEsol (480 eV, lengths × 0.9954) and RPBE (480 eV, lengths × 1.0098). Lengths, charges and moments are r²SCAN's. A route is a chain of hops that carries Cl on without end, at least partly along the named direction, and its migration barrier is its highest point over that defect's lowest form. Each migration barrier counts from the lowest state in its own cell, so where the boundary binds the mover it can have a higher one than the crystal and still carry more.", "known_errors": "In random cases without a gap, a second search, twice as hard and on another potential, changed the easiest direction's value by 0.03 eV on average (2% of the mean value), and by over 0.1 eV in 4 of 32, and the other direction's by 0.02 eV on average (1% of the mean value), and by over 0.1 eV in 3 of 32. In tests, mostly of metals' grain boundaries, a new search in a cell of about twice the area changed the easiest direction's value by 0.15 eV on average (8% of the mean value), and by over 0.1 eV in 7 of 12, and the other direction's by 0.13 eV on average (6% of the mean value), and by over 0.1 eV in 3 of 11. One ordered boundary or interface at 0 K isn't a real one, which is more disordered and has many routes. ", "lab_check": "Too few measurements could be compared to pass or fail our migration barriers in conducting compounds. The mean error of r²SCAN was 1.56 eV for 3 loosely measured activation energies of guests in films of TiN (205% of their size, with all of ours too high). Such measurements disagree widely, and a film may have open gaps between its grains.", "clean_boundary": {"method": "r²SCAN", "crystal": "WC type", "sigma": 7, "disorientation_deg": 38.21, "energy_J_m2": 2.008, "excess_volume_A": 0.55, "work_of_separation_J_m2": 4.87, "roomiest_hole_radius_A": 2.34, "roomiest_hole_radius_in_the_bulk_A": 1.84, "repeat_in_coincidence_cells": 1, "found_by": "A search of 1,916 trials on interatomic potentials, ranked by the learned PET-MAD, varied the grains' slide, the boundary's number of atoms and its repeat, at the crystal's composition. r²SCAN relaxed the lowest candidates, and this is the lowest of those that ended soundly, or the simplest that ties with it. Another form lies within 3% of its energy.", "parted_faces": "That work of separation is to the faces that its cut leaves. "}, "doubts": ["Some of these results are doubtful; see the notes after them."], "in_the_perfect_crystal": [{"defect": "Cl as an interstitial", "searched": {"PET-MAD": {"starts": 33, "forms": 4, "paths": 161}, "r²SCAN": {"forms": 2, "paths": 2, "further_tops_looked_at": 1}}, "forms": [{"form": "A", "Cl": {"neighbours_A": {"Ta": [2.24, 2.33, 2.34, 2.34, 2.49, 2.49], "N": [2.3]}, "next_atom_beyond_those_A": 2.83, "Voronoi_volume_A3": 11.8, "Bader_charge_e": -0.95}, "antisites": ["Cl on N"], "atoms_between_sites": ["N"], "host_atoms_well_off_their_sites": 1, "over_the_lowest_form_eV": {"r²SCAN": 0.0}}, {"form": "B", "Cl": {"neighbours_A": {"Ta": [2.14, 2.14, 2.14], "N": [2.18, 2.18, 2.18]}, "next_atom_beyond_those_A": 2.76, "Voronoi_volume_A3": 9.7, "Bader_charge_e": -0.73}, "over_the_lowest_form_eV": {"r²SCAN": 2.86}}], "main_hops": [{"hop": 1, "between_forms": ["B", "B"], "atoms_that_move_A": [["Cl", 1.43]], "Cl_at_the_top": {"neighbours_A": {"Ta": [2.09, 2.09, 2.09], "N": [2.41, 2.41, 2.41, 2.41, 2.41, 2.41]}, "next_atom_beyond_those_A": 3.35, "Voronoi_volume_A3": 9.6, "Bader_charge_e": -0.59}, "top_over_its_two_ends_eV": {"r²SCAN": [0.25, 0.25]}, "top_over_the_lowest_form_eV": {"r²SCAN": 3.11}}, {"hop": 2, "between_forms": ["B", "B"], "atoms_that_move_A": [["Cl", 1.45]], "Cl_at_the_top": {"neighbours_A": {"N": [2.1, 2.11, 2.12], "Ta": [2.3, 2.3, 2.32, 2.32, 2.33, 2.33]}, "next_atom_beyond_those_A": 3.28, "Voronoi_volume_A3": 9.1, "Bader_charge_e": -1.01}, "top_over_its_two_ends_eV": {"r²SCAN": [1.32, 1.32]}, "top_over_the_lowest_form_eV": {"r²SCAN": 4.17}}], "lowest_route_in_any_direction": {"hops_in_a_repeat": 2, "repeat_A": 2.88, "highest_hop": 2, "migration_barrier_eV": {"r²SCAN": 4.17, "PBEsol": 3.6, "RPBE": 3.66}}}], "at_the_boundary": [{"defect": "Cl as an interstitial", "searched": {"PET-MAD": {"starts": 140, "forms": 123, "paths": 507}, "r²SCAN": {"forms": 17, "paths": 11, "further_tops_looked_at": 18}}, "forms": [{"form": "A", "Cl": {"height_A": 1.07, "neighbours_A": {"Ta": [2.38, 2.53, 2.53, 2.56, 2.56, 2.57], "N": [2.62, 2.62, 2.88, 2.88, 2.88, 2.88]}, "next_atom_beyond_those_A": 3.49, "Voronoi_volume_A3": 13.9, "Bader_charge_e": -0.88}, "over_the_lowest_form_eV": {"r²SCAN": 0.0}}, {"form": "B", "Cl": {"height_A": 0.94, "neighbours_A": {"Ta": [2.29, 2.39, 2.4, 2.48, 2.7], "N": [2.78, 2.79, 2.84, 2.88, 2.89]}, "next_atom_beyond_those_A": 3.22, "Voronoi_volume_A3": 14.9, "Bader_charge_e": -0.87}, "antisites": ["Cl on N"], "atoms_between_sites": ["N"], "host_atoms_well_off_their_sites": 1, "over_the_lowest_form_eV": {"r²SCAN": 1.3}}, {"form": "C", "Cl": {"height_A": 1.1, "neighbours_A": {"Ta": [2.38, 2.48, 2.5, 2.55, 2.59, 2.61], "N": [2.62, 2.64, 2.82, 2.86, 2.91, 2.95]}, "next_atom_beyond_those_A": 3.56, "Voronoi_volume_A3": 13.9, "Bader_charge_e": -0.89}, "atoms_between_sites": ["Cl", "N"], "host_atoms_well_off_their_sites": 1, "over_the_lowest_form_eV": {"r²SCAN": 1.96}}, {"form": "D", "Cl": {"height_A": 0.91, "neighbours_A": {"Ta": [2.31, 2.34, 2.34, 2.41, 2.41], "N": [2.56, 2.71, 2.76, 2.76, 2.83, 2.85, 3.01]}, "next_atom_beyond_those_A": 3.49, "Voronoi_volume_A3": 12.6, "Bader_charge_e": -0.86}, "antisites": ["Cl on N"], "atoms_between_sites": ["N", "N"], "host_atoms_well_off_their_sites": 2, "over_the_lowest_form_eV": {"r²SCAN": 3.46}}, {"form": "E", "Cl": {"height_A": 1.28, "neighbours_A": {"Ta": [2.26, 2.27, 2.31, 2.34, 2.38], "N": [2.56, 2.66, 2.76, 2.82]}, "next_atom_beyond_those_A": 2.89, "Voronoi_volume_A3": 12.4, "Bader_charge_e": -0.94}, "antisites": ["Cl on N"], "atoms_between_sites": ["N", "N"], "host_atoms_well_off_their_sites": 2, "over_the_lowest_form_eV": {"r²SCAN": 3.82}}, {"form": "F", "Cl": {"height_A": 0.06, "neighbours_A": {"Ta": [2.29, 2.31, 2.34, 2.42, 2.48], "N": [2.41, 2.53, 2.82, 2.83, 2.84]}, "next_atom_beyond_those_A": 3.27, "Voronoi_volume_A3": 12.7, "Bader_charge_e": -0.92}, "atoms_between_sites": ["Cl", "N"], "host_atoms_well_off_their_sites": 1, "over_the_lowest_form_eV": {"r²SCAN": 3.87}}, {"form": "G", "Cl": {"height_A": 0.91, "neighbours_A": {"Ta": [2.3, 2.33, 2.34, 2.36, 2.41], "N": [2.52, 2.54, 2.58, 2.76, 2.78, 2.79, 2.85, 2.95]}, "next_atom_beyond_those_A": 3.51, "Voronoi_volume_A3": 11.8, "Bader_charge_e": -0.78}, "antisites": ["Cl on N"], "atoms_between_sites": ["N", "N"], "host_atoms_well_off_their_sites": 2, "over_the_lowest_form_eV": {"r²SCAN": 4.33}}, {"form": "H", "Cl": {"height_A": 0.18, "neighbours_A": {"Ta": [2.32, 2.39, 2.52, 2.56], "N": [2.46, 2.65, 2.69, 2.71, 2.72]}, "next_atom_beyond_those_A": 3.02, "Voronoi_volume_A3": 14.3, "Bader_charge_e": -0.79}, "atoms_between_sites": ["Cl", "N", "N", "Ta"], "host_atoms_well_off_their_sites": 3, "over_the_lowest_form_eV": {"r²SCAN": 4.54}}], "main_hops": [{"hop": 1, "between_forms": ["A", "A"], "atoms_that_move_A": [["Cl", 2.88]], "Cl_at_the_top": {"height_A": 0.8, "neighbours_A": {"Ta": [2.21, 2.3, 2.42, 2.42], "N": [2.47, 2.48, 2.8]}, "next_atom_beyond_those_A": 3.2, "Voronoi_volume_A3": 15.0, "Bader_charge_e": -1.02}, "top_over_its_two_ends_eV": {"r²SCAN": [3.0, 3.0]}, "top_over_the_lowest_form_eV": {"r²SCAN": 3.0}}, {"hop": 2, "between_forms": ["H", "G"], "atoms_that_move_A": [["Cl", 1.22], ["Ta", 0.87]], "Cl_at_the_top": {"height_A": 0.48, "neighbours_A": {"Ta": [2.34, 2.34, 2.36, 2.54, 2.76], "N": [2.5, 2.57, 2.65, 2.74, 2.75]}, "next_atom_beyond_those_A": 3.06, "Voronoi_volume_A3": 13.4, "Bader_charge_e": -0.84}, "top_over_its_two_ends_eV": {"r²SCAN": [0.37, 0.58]}, "top_over_the_lowest_form_eV": {"r²SCAN": 4.91}}, {"hop": 3, "between_forms": ["B", "F"], "atoms_that_move_A": [["N", 2.83], ["Cl", 2.0]], "Cl_at_the_top": {"height_A": 0.08, "neighbours_A": {"Ta": [2.32, 2.36, 2.42, 2.47, 2.51], "N": [2.47, 2.51, 2.67, 2.78, 2.85]}, "next_atom_beyond_those_A": 3.31, "Voronoi_volume_A3": 13.1, "Bader_charge_e": -0.86}, "top_over_its_two_ends_eV": {"r²SCAN": [3.71, 1.15]}, "top_over_the_lowest_form_eV": {"r²SCAN": 5.02}}, {"hop": 4, "between_forms": ["F", "C"], "atoms_that_move_A": [["Cl", 2.86]], "Cl_at_the_top": {"height_A": 0.56, "neighbours_A": {"Ta": [2.14, 2.2, 2.25]}, "next_atom_beyond_those_A": 2.71, "Voronoi_volume_A3": 16.5, "Bader_charge_e": -0.93}, "top_over_its_two_ends_eV": {"r²SCAN": [2.22, 4.13]}, "top_over_the_lowest_form_eV": {"r²SCAN": 6.09}}, {"hop": 5, "between_forms": ["D", "E"], "atoms_that_move_A": [["Cl", 2.38]], "Cl_at_the_top": {"height_A": 0.95, "neighbours_A": {"Ta": [2.14, 2.21, 2.39, 2.44], "N": [2.35, 2.67]}, "next_atom_beyond_those_A": 2.89, "Voronoi_volume_A3": 13.7, "Bader_charge_e": -1.09}, "top_over_its_two_ends_eV": {"r²SCAN": [3.43, 3.07]}, "top_over_the_lowest_form_eV": {"r²SCAN": 6.89}}], "lowest_route_along_[0001]": {"hops_in_a_repeat": 1, "repeat_A": {"[0001]": 2.88, "[4-510]": 0.0}, "highest_hop": 1, "migration_barrier_eV": {"r²SCAN": 3.0, "PBEsol": 2.72, "RPBE": 2.57}}, "lowest_route_along_[4-510]": {"hops_in_a_repeat": 13, "repeat_A": {"[0001]": 2.88, "[4-510]": 7.77}, "highest_hop": 5, "migration_barrier_eV": {"r²SCAN": 6.89, "PBEsol": 6.43, "RPBE": 6.43}}}], "result": {"in the perfect crystal": {"migration_barrier_eV": {"r²SCAN": 4.17, "PBEsol": 3.6, "RPBE": 3.66}}, "along [0001]": {"migration_barrier_eV": {"r²SCAN": 3.0, "PBEsol": 2.72, "RPBE": 2.57}}, "along [4-510]": {"migration_barrier_eV": {"r²SCAN": 6.89, "PBEsol": 6.43, "RPBE": 6.43}}, "segregation_energy_eV_negative_if_bound": {"r²SCAN": -8.44, "PBEsol": -8.17, "RPBE": -7.66}, "easiest_top_over_the_lowest_state_in_the_perfect_crystal_eV": {"r²SCAN": -5.44, "PBEsol": -5.45, "RPBE": -5.09}, "easiest_direction_less_the_perfect_crystal_eV": {"r²SCAN": -1.18, "PBEsol": -0.88, "RPBE": -1.09}, "agreement": "The methods agree on the sign. In r²SCAN, PBEsol and RPBE the migration barrier is lower along the boundary. They span 0.30 eV, or 25% of the largest.", "with_the_segregation_energy_counted": {"about": "That difference plus the segregation energy is the change in the activation energy of the flux that this defect carries, while it's dilute and in equilibrium with the perfect crystal. A strongly bound one soon fills its sites, and then gains less. Another defect may carry more.", "easiest_direction_less_the_perfect_crystal_eV": {"r²SCAN": -9.61, "PBEsol": -9.05, "RPBE": -8.75}, "agreement": "The methods agree on the sign. In r²SCAN, PBEsol and RPBE that flux has a lower activation energy along the boundary. They span 0.86 eV, or 9% of the largest."}, "log10_rates": {"about": "The common logarithm of (kT/h) exp(−E/kT), per second, with that migration barrier as E. The prefactor is assumed, and entropies and correlation are left out, so it may be off by a few powers of ten. It's for a defect that is already there.", "at_100_C": {"easiest direction": {"r²SCAN": -27.6, "PBEsol": -23.8, "RPBE": -21.8, "spread": 5.8}, "perfect crystal": {"r²SCAN": -43.4, "PBEsol": -35.7, "RPBE": -36.5, "spread": 7.7}}, "at_400_C": {"easiest direction": {"r²SCAN": -9.3, "PBEsol": -7.2, "RPBE": -6.1, "spread": 3.2}, "perfect crystal": {"r²SCAN": -18.1, "PBEsol": -13.8, "RPBE": -14.3, "spread": 4.3}}}}, "structures": {"of": "Cl as an interstitial, at the boundary, relaxed in r²SCAN", "cell_A": [[5.7695, 7.7693, 0.0], [-5.7695, 7.7693, 0.0], [0.0, 0.0, 26.0802]], "boundary_at_z_A": 13.04, "symbols": "Ta N Ta Ta N N Ta Ta N Ta Ta N N Ta Ta N Ta Ta N N Ta Ta N Ta Ta N N Ta N Ta N Ta N Ta N Ta N Ta N Ta N Ta N Ta N Ta N Ta N N Ta Ta N Ta N Ta N Ta N Ta N Ta N Ta N Ta N Ta N Ta N Ta N N Ta N Ta N Ta N Ta N Ta N Ta N Ta N Ta N Ta N Ta N N Ta Ta N Ta N Ta N Ta N Ta N Ta N Ta N Ta N Ta N Ta N Ta N N Ta N Ta N Ta N Ta N Ta N Ta N Ta N Ta N Ta N Ta N N Ta Ta N Ta N Ta N Ta N Ta N Ta N Ta N Ta N Ta N Ta N Ta N N Ta N Ta N Ta N Ta N Ta N Ta N Ta N Ta N Ta N Ta N N Ta Ta N Ta N Ta N Ta N Ta N Ta N Ta N Ta N Ta N Ta N Ta N Cl", "lowest_form_A": [[-1.44, 10.6, 0.33], [-1.44, 12.62, 1.13], [-1.44, 14.56, 1.42], [-1.44, 12.93, 24.48], [-1.44, 9.42, 24.72], [-2.88, 11.55, 25.09], [-2.88, 7.93, 25.13], [1.44, 2.83, 0.33], [1.44, 4.85, 1.13], [1.44, 6.79, 1.42], [1.44, 5.16, 24.48], [1.44, 1.65, 24.72], [0.0, 3.78, 25.09], [0.0, 0.16, 25.13], [1.44, 10.6, 0.33], [1.44, 12.62, 1.13], [1.44, 14.56, 1.42], [1.44, 12.93, 24.48], [1.44, 9.42, 24.72], [0.0, 11.55, 25.09], [0.0, 7.93, 25.13], [4.33, 10.6, 0.33], [4.33, 12.62, 1.13], [4.33, 14.56, 1.42], [4.33, 12.93, 24.48], [4.33, 9.42, 24.72], [2.88, 11.55, 25.09], [2.88, 7.93, 25.13], [-1.44, 10.38, 2.39], [-2.88, 11.98, 2.54], [-1.44, 15.43, 3.28], [-2.88, 9.24, 3.47], [-1.44, 12.6, 4.14], [-2.88, 14.26, 4.42], [-1.44, 9.81, 5.09], [-2.88, 11.49, 5.42], [-1.44, 14.81, 6.03], [-2.88, 8.71, 6.36], [-1.44, 12.04, 7.01], [-2.88, 13.71, 7.32], [-1.44, 9.28, 7.96], [-2.88, 10.94, 8.32], [-1.44, 14.26, 8.91], [-2.88, 8.16, 9.24], [-1.44, 11.61, 9.74], [-2.88, 13.15, 10.26], [-1.44, 8.49, 10.75], [-1.44, 10.38, 11.38], [-1.45, 13.92, 11.7], [-2.88, 11.76, 12.04], [-2.88, 15.51, 11.93], [-1.39, 12.63, 13.36], [-1.44, 10.66, 14.18], [-1.44, 8.73, 14.47], [-1.42, 12.87, 15.48], [-2.88, 11.31, 15.6], [-1.44, 7.87, 16.35], [-2.88, 14.03, 16.63], [-1.44, 10.69, 17.21], [-2.88, 9.03, 17.48], [-1.44, 13.49, 18.18], [-2.88, 11.81, 18.5], [-1.44, 8.49, 19.1], [-2.88, 14.6, 19.45], [-1.44, 11.27, 20.08], [-2.88, 9.6, 20.39], [-1.44, 14.04, 21.04], [-2.88, 12.37, 21.39], [-1.44, 9.06, 21.98], [-2.88, 15.15, 22.31], [-1.44, 11.72, 22.81], [-2.88, 10.19, 23.32], [-1.44, 14.82, 23.82], [1.44, 2.61, 2.39], [0.0, 4.21, 2.54], [1.44, 7.66, 3.28], [0.0, 1.47, 3.47], [1.44, 4.83, 4.14], [0.0, 6.5, 4.42], [1.44, 2.04, 5.09], [0.0, 3.72, 5.42], [1.44, 7.04, 6.03], [0.0, 0.94, 6.36], [1.44, 4.27, 7.01], [0.0, 5.94, 7.32], [1.44, 1.51, 7.96], [0.0, 3.18, 8.32], [1.44, 6.48, 8.91], [0.01, 0.39, 9.22], [1.44, 3.84, 9.74], [0.0, 5.37, 10.26], [1.45, 0.72, 10.75], [1.45, 2.62, 11.38], [1.45, 6.16, 11.7], [-0.0, 3.98, 12.05], [-0.01, 7.64, 12.06], [1.39, 4.86, 13.36], [1.44, 2.89, 14.18], [1.44, 0.96, 14.47], [1.42, 5.1, 15.48], [-0.01, 3.56, 15.6], [1.44, 0.1, 16.35], [-0.0, 6.29, 16.55], [1.44, 2.92, 17.21], [-0.0, 1.27, 17.48], [1.44, 5.72, 18.18], [-0.0, 4.05, 18.49], [1.44, 0.73, 19.1], [-0.0, 6.83, 19.44], [1.44, 3.5, 20.08], [0.0, 1.83, 20.39], [1.44, 6.27, 21.04], [-0.0, 4.61, 21.39], [1.44, 1.29, 21.98], [-0.0, 7.38, 22.31], [1.44, 3.95, 22.81], [0.0, 2.42, 23.32], [1.44, 7.05, 23.82], [1.44, 10.38, 2.39], [0.0, 11.98, 2.54], [1.44, 15.43, 3.28], [0.0, 9.24, 3.47], [1.44, 12.6, 4.14], [0.0, 14.26, 4.42], [1.44, 9.81, 5.09], [0.0, 11.49, 5.42], [1.44, 14.81, 6.04], [-0.0, 8.71, 6.36], [1.44, 12.04, 7.01], [0.0, 13.71, 7.32], [1.44, 9.28, 7.95], [-0.0, 10.94, 8.32], [1.44, 14.25, 8.91], [-0.01, 8.16, 9.22], [1.44, 11.61, 9.74], [-0.0, 13.14, 10.26], [1.42, 8.52, 10.7], [1.44, 10.4, 11.39], [1.44, 13.9, 11.67], [0.0, 11.75, 12.05], [0.01, 15.41, 12.06], [1.45, 12.72, 13.38], [1.45, 10.71, 14.18], [1.39, 8.8, 14.46], [1.44, 12.93, 15.45], [0.01, 11.33, 15.6], [1.44, 7.88, 16.36], [0.0, 14.06, 16.55], [1.45, 10.7, 17.21], [0.0, 9.04, 17.48], [1.44, 13.5, 18.16], [0.0, 11.82, 18.49], [1.44, 8.5, 19.1], [0.0, 14.6, 19.44], [1.44, 11.27, 20.08], [0.0, 9.6, 20.39], [1.44, 14.03, 21.04], [0.0, 12.37, 21.39], [1.44, 9.06, 21.98], [0.0, 15.15, 22.31], [1.44, 11.72, 22.81], [0.0, 10.19, 23.32], [1.44, 14.82, 23.82], [4.33, 10.38, 2.39], [2.88, 11.98, 2.54], [4.33, 15.43, 3.28], [2.88, 9.24, 3.47], [4.33, 12.6, 4.14], [2.88, 14.26, 4.42], [4.33, 9.81, 5.09], [2.88, 11.49, 5.42], [4.33, 14.81, 6.04], [2.88, 8.71, 6.35], [4.33, 12.04, 7.01], [2.88, 13.71, 7.32], [4.33, 9.28, 7.95], [2.88, 10.94, 8.31], [4.33, 14.25, 8.91], [2.88, 8.17, 9.19], [4.33, 11.61, 9.74], [2.88, 13.13, 10.26], [4.35, 8.53, 10.7], [4.32, 10.4, 11.4], [4.33, 13.9, 11.67], [2.88, 11.77, 12.04], [2.88, 15.38, 12.08], [4.32, 12.72, 13.38], [4.32, 10.71, 14.18], [4.38, 8.8, 14.46], [4.33, 12.93, 15.45], [2.88, 11.35, 15.6], [4.33, 7.88, 16.36], [2.88, 14.06, 16.54], [4.32, 10.7, 17.21], [2.88, 9.04, 17.48], [4.33, 13.5, 18.16], [2.88, 11.82, 18.48], [4.33, 8.5, 19.1], [2.88, 14.6, 19.43], [4.33, 11.27, 20.08], [2.88, 9.6, 20.39], [4.33, 14.03, 21.04], [2.88, 12.38, 21.38], [4.33, 9.06, 21.98], [2.88, 15.15, 22.31], [4.33, 11.72, 22.81], [2.88, 10.19, 23.31], [4.33, 14.82, 23.82], [2.88, 6.8, 14.11]], "top_of_the_easiest_route_A": [[-1.44, 10.6, 0.33], [-1.44, 12.62, 1.13], [-1.44, 14.56, 1.42], [-1.44, 12.93, 24.48], [-1.44, 9.42, 24.72], [-2.88, 11.55, 25.09], [-2.88, 7.93, 25.13], [1.44, 2.83, 0.33], [1.44, 4.85, 1.13], [1.44, 6.79, 1.42], [1.44, 5.16, 24.48], [1.44, 1.65, 24.72], [0.0, 3.78, 25.09], [0.0, 0.16, 25.13], [1.44, 10.6, 0.33], [1.44, 12.62, 1.13], [1.44, 14.56, 1.42], [1.44, 12.93, 24.48], [1.44, 9.42, 24.72], [0.0, 11.55, 25.09], [0.0, 7.93, 25.13], [4.33, 10.6, 0.33], [4.33, 12.62, 1.13], [4.33, 14.56, 1.42], [4.33, 12.93, 24.48], [4.33, 9.42, 24.72], [2.88, 11.55, 25.09], [2.88, 7.93, 25.13], [-1.44, 10.37, 2.39], [-2.88, 11.96, 2.54], [-1.44, 15.41, 3.28], [-2.88, 9.22, 3.46], [-1.44, 12.58, 4.13], [-2.88, 14.24, 4.41], [-1.44, 9.78, 5.08], [-2.88, 11.46, 5.4], [-1.44, 14.78, 6.02], [-2.88, 8.68, 6.35], [-1.44, 12.0, 6.98], [-2.89, 13.68, 7.3], [-1.44, 9.23, 7.95], [-2.89, 10.89, 8.29], [-1.44, 14.22, 8.87], [-2.88, 8.12, 9.23], [-1.44, 11.57, 9.69], [-2.89, 13.09, 10.19], [-1.44, 8.42, 10.74], [-1.44, 10.32, 11.3], [-1.44, 13.78, 11.55], [-2.89, 11.66, 12.02], [-2.92, 15.32, 12.01], [-1.44, 12.49, 13.28], [-1.44, 10.63, 14.23], [-1.44, 8.7, 14.48], [-1.44, 12.89, 15.5], [-2.89, 11.36, 15.61], [-1.44, 7.91, 16.36], [-2.88, 14.08, 16.62], [-1.44, 10.72, 17.22], [-2.89, 9.07, 17.49], [-1.44, 13.52, 18.2], [-2.88, 11.84, 18.5], [-1.44, 8.52, 19.11], [-2.88, 14.63, 19.46], [-1.44, 11.29, 20.09], [-2.88, 9.62, 20.4], [-1.44, 14.05, 21.05], [-2.88, 12.39, 21.4], [-1.44, 9.07, 21.98], [-2.88, 15.16, 22.32], [-1.44, 11.73, 22.81], [-2.88, 10.19, 23.32], [-1.44, 14.82, 23.82], [1.44, 2.6, 2.39], [0.0, 4.2, 2.54], [1.44, 7.64, 3.28], [0.0, 1.46, 3.46], [1.44, 4.81, 4.13], [0.0, 6.48, 4.41], [1.44, 2.01, 5.08], [0.0, 3.69, 5.41], [1.44, 7.01, 6.02], [0.0, 0.91, 6.35], [1.44, 4.24, 6.99], [-0.0, 5.9, 7.3], [1.44, 1.47, 7.95], [-0.0, 3.13, 8.3], [1.44, 6.45, 8.89], [0.0, 0.35, 9.22], [1.44, 3.79, 9.72], [-0.0, 5.32, 10.23], [1.45, 0.68, 10.74], [1.44, 2.57, 11.36], [1.45, 6.07, 11.63], [0.0, 3.95, 12.03], [0.0, 7.57, 12.08], [1.42, 4.89, 13.33], [1.43, 2.93, 14.21], [1.45, 1.0, 14.48], [1.48, 5.22, 15.43], [0.01, 3.65, 15.62], [1.42, 0.14, 16.36], [0.01, 6.34, 16.56], [1.44, 2.98, 17.22], [-0.0, 1.32, 17.51], [1.44, 5.76, 18.18], [0.0, 4.09, 18.5], [1.44, 0.76, 19.12], [-0.0, 6.86, 19.44], [1.44, 3.52, 20.09], [0.0, 1.86, 20.4], [1.44, 6.28, 21.04], [0.0, 4.62, 21.39], [1.44, 1.3, 21.98], [0.0, 7.4, 22.31], [1.44, 3.96, 22.81], [0.0, 2.43, 23.32], [1.44, 7.05, 23.82], [1.44, 10.37, 2.39], [0.0, 11.96, 2.54], [1.44, 15.41, 3.28], [0.0, 9.22, 3.46], [1.44, 12.58, 4.13], [0.0, 14.24, 4.41], [1.44, 9.78, 5.08], [0.0, 11.46, 5.4], [1.44, 14.78, 6.02], [0.0, 8.68, 6.35], [1.44, 12.0, 6.99], [0.0, 13.68, 7.3], [1.44, 9.24, 7.95], [0.0, 10.89, 8.29], [1.45, 14.22, 8.89], [-0.0, 8.12, 9.23], [1.44, 11.56, 9.72], [0.0, 13.09, 10.19], [1.44, 8.45, 10.74], [1.45, 10.34, 11.36], [1.43, 13.84, 11.63], [0.01, 11.66, 12.02], [0.03, 15.32, 12.01], [1.46, 12.66, 13.33], [1.45, 10.7, 14.21], [1.44, 8.77, 14.48], [1.41, 12.99, 15.43], [0.0, 11.36, 15.61], [1.46, 7.91, 16.36], [-0.0, 14.08, 16.62], [1.44, 10.74, 17.22], [0.0, 9.07, 17.49], [1.44, 13.53, 18.18], [0.0, 11.84, 18.5], [1.44, 8.53, 19.12], [0.0, 14.63, 19.46], [1.44, 11.29, 20.09], [0.0, 9.62, 20.4], [1.44, 14.05, 21.04], [0.0, 12.39, 21.4], [1.44, 9.07, 21.98], [0.0, 15.16, 22.32], [1.44, 11.73, 22.81], [0.0, 10.19, 23.32], [1.44, 14.82, 23.82], [4.33, 10.37, 2.39], [2.88, 11.96, 2.54], [4.33, 15.41, 3.28], [2.88, 9.23, 3.46], [4.33, 12.58, 4.13], [2.88, 14.24, 4.41], [4.33, 9.78, 5.08], [2.88, 11.46, 5.41], [4.33, 14.78, 6.02], [2.88, 8.68, 6.35], [4.33, 12.0, 7.0], [2.89, 13.67, 7.3], [4.33, 9.24, 7.96], [2.89, 10.9, 8.3], [4.33, 14.21, 8.9], [2.88, 8.12, 9.22], [4.33, 11.56, 9.73], [2.89, 13.09, 10.23], [4.33, 8.46, 10.76], [4.33, 10.37, 11.4], [4.33, 13.86, 11.64], [2.88, 11.72, 12.03], [2.88, 15.34, 12.08], [4.33, 12.75, 13.37], [4.33, 10.84, 14.18], [4.33, 9.0, 14.68], [4.33, 13.01, 15.46], [2.88, 11.42, 15.62], [4.33, 7.93, 16.46], [2.88, 14.11, 16.56], [4.33, 10.77, 17.23], [2.88, 9.09, 17.51], [4.33, 13.54, 18.17], [2.88, 11.86, 18.5], [4.33, 8.53, 19.13], [2.88, 14.63, 19.44], [4.33, 11.3, 20.09], [2.88, 9.63, 20.4], [4.33, 14.06, 21.04], [2.88, 12.39, 21.39], [4.33, 9.07, 21.99], [2.88, 15.16, 22.31], [4.33, 11.73, 22.81], [2.88, 10.2, 23.32], [4.33, 14.82, 23.82], [4.33, 6.95, 13.84]]}, "notes_on_the_results": {"doubts": ["For Cl as an interstitial, at the boundary: its route along [4-510] passes a form with an atom on another element's site, and such routes weren't sought systematically.", "For Cl as an interstitial, in the perfect crystal: its lowest form has an atom on another element's site, and might come apart. Such forms weren't sought systematically, so other cells may have one that was missed. In r²SCAN, at the relaxations' settings, it lies 2.86 eV under the lowest relaxed form with none, from which its barriers would be that much lower. Its routes don't pass that form, so its barriers assume equilibrium between the forms, and leaving it may take more.", "For Cl as an interstitial, in the perfect crystal: its lowest form also has N of the clean cell over 0.7 Å from any site, as when the guest pushes an atom aside or takes its place."]}, "run_times": ["search for forms and paths on the learned potential PET-MAD (209 atoms): 12,005 s on 16 vCPUs (AMD EPYC).", "r²SCAN relaxations of forms, paths and saddles in the DFT code, 16 runs (209 atoms): 29 to 306 s each on one H100.", "force constants on the learned potential PET-MAD, from which DFT's optimiser starts, 10 runs (209 atoms): 66 to 263 s each on 8 vCPUs (AMD EPYC, Intel Xeon).", "search for forms and paths on the learned potential PET-MAD, 14 runs (129 to 209 atoms): 2 to 1,711 s each on 8 vCPUs (AMD EPYC, Intel Xeon).", "r²SCAN single point, with a search for lower electronic states, in the DFT code, 20 runs (129 to 433 atoms): 38 to 113 s each on one H100.", "PBEsol stresses of the perfect crystal, for its lattice, in the DFT code (2 atoms): 7 s on 16 vCPUs (AMD EPYC).", "PBEsol single point, with a search for lower electronic states, in the DFT code, 5 runs (129 to 209 atoms): 26 to 47 s each on one H100.", "RPBE stresses of the perfect crystal, for its lattice, in the DFT code (2 atoms): 10 s on 16 vCPUs (AMD EPYC).", "RPBE single point, with a search for lower electronic states, in the DFT code, 5 runs (129 to 209 atoms): 25 to 42 s each on one H100.", "r²SCAN single point, with a search for lower electronic states, in the DFT code, 2 runs (128 to 208 atoms): 491 to 4,713 s each on 16 vCPUs (AMD EPYC, AMD EPYC 9755).", "PBEsol single point, with a search for lower electronic states, in the DFT code, 2 runs (128 to 208 atoms): 308 to 1,397 s each on 16 vCPUs (AMD EPYC, Intel Xeon 6975P-C).", "RPBE single point, with a search for lower electronic states, in the DFT code, 2 runs (128 to 208 atoms): 261 to 1,373 s each on 16 vCPUs (AMD EPYC, Intel Xeon 6975P-C).", "r²SCAN relaxations of forms, paths and saddles in the DFT code, 5 runs (129 atoms): 402 to 2,371 s each on 8 vCPUs (AMD EPYC 9755).", "r²SCAN relaxation (129 atoms): 446 s on 8 vCPUs (AMD EPYC 9755).", "r²SCAN relaxation (433 atoms): 37 s on one H100."]}